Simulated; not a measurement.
{"subject": "Diffusion of B in place of Si, with one Si vacancy, along the (110) twin boundary of NiSi (MnP type)", "series": ["Vacancies, alone or with a guest, diffusing along the (110) twin boundary of NiSi (MnP type), in which the moving element changes", "Diffusion of B in place of Si, with one Si vacancy, along grain boundaries of NiSi (MnP type), in which the boundary changes"], "method": "Plane-wave PAW r²SCAN, at a cutoff of 480 eV, with no spin–orbit coupling, zero-point energy, tunnelling or entropy. The periodic cell has 144 sites and one defect, 8.3 Å from its images. Its size is fixed, as are the atoms at its second boundary, 12.5 Å away. The perfect crystal's cell has 96 sites, and meshes that are about as dense. A learned potential proposed the defect's forms and the hops between them, some of several atoms at once, within about 4.5 Å of the boundary. An optimiser of ours then relaxed on r²SCAN's forces the forms that might be lowest, and the forms and saddles of the lowest routes, aiming at 0.03 eV/Å, on 6 k-points and with a Gaussian smearing of 0.25 eV. Those runs had no spin. It passed by those of the host's hops that the potential, corrected by the case's DFT results, put about 0.3 eV or more under their route's top. Hops in which atoms pass from site to site in a ring round the cell, or that take an antisite about half its width from the rest of the defect, were left out. Each relaxed hop was traced from end to end, in steps that move no atom by more than about 1 Å, so a short one may have no points but its ends and its top. No frequencies were calculated. Each energy is a single point on 36 k-points, with a search for lower electronic states, extrapolated from a smearing of 0.15 eV. There the program solves a few k-points and interpolates to the rest, and the search's trials take a coarser mesh. The other methods are such single points on r²SCAN's deciding structures, on 36 k-points, scaled to their own volume of NiSi: PBEsol (360 eV, lengths × 0.9978) and RPBE (360 eV, lengths × 1.0162). Lengths, charges and moments are r²SCAN's. A route is a chain of hops that carries B on without end, at least partly along the named direction, and its migration barrier is its highest point over that defect's lowest form. A guest and its vacancy or extra atom travel together, within about half the cell's width, so routes on which they part are left out. Of the host's atoms only Si was sent from site to site, so forms and routes with antisites weren't sought, though any that turned up count. They could raise or lower the barrier. Each migration barrier counts from the lowest state in its own cell, so where the boundary binds the mover it can have a higher one than the crystal and still carry more.", "known_errors": "In random cases without a gap, a second search, twice as hard and on another potential, changed the easiest direction's value by 0.03 eV on average (2% of the mean value), and by over 0.1 eV in 4 of 32, and the other direction's by 0.02 eV on average (1% of the mean value), and by over 0.1 eV in 3 of 32. In tests, mostly of metals' grain boundaries, a new search in a cell of about twice the area changed the easiest direction's value by 0.15 eV on average (8% of the mean value), and by over 0.1 eV in 7 of 12, and the other direction's by 0.13 eV on average (6% of the mean value), and by over 0.1 eV in 3 of 11. One ordered boundary or interface at 0 K isn't a real one, which is more disordered and has many routes. ", "lab_check": "Too few measurements could be compared to pass or fail our migration barriers in conducting compounds. The mean error of r²SCAN was 1.56 eV for 3 loosely measured activation energies of guests in films of TiN (205% of their size, with all of ours too high). Such measurements disagree widely, and a film may have open gaps between its grains.", "clean_boundary": {"method": "r²SCAN", "crystal": "MnP type", "disorientation_deg": 66.63, "energy_J_m2": 0.647, "excess_volume_A": -0.05, "work_of_separation_J_m2": 3.24, "roomiest_hole_radius_A": 1.94, "roomiest_hole_radius_in_the_bulk_A": 1.93, "repeat_in_coincidence_cells": 1, "found_by": "A search of 999 trials on interatomic potentials, ranked by the learned PET-MAD, varied the grains' slide, the boundary's number of atoms and its repeat, at the crystal's composition. r²SCAN relaxed the lowest candidates, and this is the lowest of those that ended soundly, or the simplest that ties with it."}, "doubts": ["Some of these results are doubtful; see the notes after them."], "in_the_perfect_crystal": [{"defect": "B in place of Si, with one Si vacancy", "searched": {"PET-MAD": {"starts": 53, "forms": 27, "paths": 188}, "r²SCAN": {"forms": 17, "paths": 3, "further_tops_looked_at": 3}}, "forms": [{"form": "A", "B": {"neighbours_A": {"Ni": [2.05, 2.07, 2.15, 2.26, 2.29, 2.36], "Si": [2.56, 2.61]}, "next_atom_beyond_those_A": 3.19, "Voronoi_volume_A3": 10.6, "from_the_nearest_Si_site_A": 0.13, "Bader_charge_e": -0.13}, "emptiest_Si_site_before_it_was_emptied": {"neighbours_A": {"Ni": [2.26, 2.31, 2.31, 2.36, 2.39, 2.39], "Si": [2.65, 2.65]}, "next_atom_beyond_those_A": 3.16, "Voronoi_volume_A3": 12.3}, "nearest_atom_to_that_site_now_A": 2.24, "B_to_that_A": 4.69, "over_the_lowest_form_eV": {"r²SCAN": 0.0}}, {"form": "B", "B": {"neighbours_A": {"Ni": [2.0, 2.16, 2.17, 2.25, 2.35, 2.35], "Si": [2.55, 2.55]}, "next_atom_beyond_those_A": 3.22, "Voronoi_volume_A3": 10.8, "from_the_nearest_Si_site_A": 0.08, "Bader_charge_e": -0.15}, "emptiest_Si_site_before_it_was_emptied": {"neighbours_A": {"Ni": [2.26, 2.31, 2.31, 2.36, 2.39, 2.39], "Si": [2.65, 2.65]}, "next_atom_beyond_those_A": 3.16, "Voronoi_volume_A3": 12.3}, "nearest_atom_to_that_site_now_A": 2.23, "B_to_that_A": 4.44, "over_the_lowest_form_eV": {"r²SCAN": 0.01}}, {"form": "C", "B": {"neighbours_A": {"Ni": [2.06, 2.18, 2.18, 2.2, 2.2, 2.3], "Si": [2.6, 2.61]}, "next_atom_beyond_those_A": 3.24, "Voronoi_volume_A3": 10.5, "from_the_nearest_Si_site_A": 0.11, "Bader_charge_e": -0.19}, "emptiest_Si_site_before_it_was_emptied": {"neighbours_A": {"Ni": [2.26, 2.31, 2.31, 2.36, 2.39, 2.39], "Si": [2.65, 2.65]}, "next_atom_beyond_those_A": 3.16, "Voronoi_volume_A3": 12.3}, "nearest_atom_to_that_site_now_A": 2.25, "B_to_that_A": 3.14, "over_the_lowest_form_eV": {"r²SCAN": 0.03}}, {"form": "D", "B": {"neighbours_A": {"Ni": [2.09, 2.11, 2.19, 2.25, 2.26, 2.39], "Si": [2.42, 2.61]}, "next_atom_beyond_those_A": 3.17, "Voronoi_volume_A3": 10.6, "from_the_nearest_Si_site_A": 0.14, "Bader_charge_e": -0.2}, "emptiest_Si_site_before_it_was_emptied": {"neighbours_A": {"Ni": [2.26, 2.31, 2.31, 2.36, 2.39, 2.39], "Si": [2.65, 2.65]}, "next_atom_beyond_those_A": 3.16, "Voronoi_volume_A3": 12.3}, "nearest_atom_to_that_site_now_A": 2.24, "B_to_that_A": 3.25, "over_the_lowest_form_eV": {"r²SCAN": 0.09}}, {"form": "E", "B": {"neighbours_A": {"Ni": [2.05, 2.08, 2.16, 2.18, 2.26, 2.31], "Si": [2.53]}, "next_atom_beyond_those_A": 3.14, "Voronoi_volume_A3": 10.7, "from_the_nearest_Si_site_A": 0.14, "Bader_charge_e": -0.15}, "emptiest_Si_site_before_it_was_emptied": {"neighbours_A": {"Ni": [2.26, 2.31, 2.31, 2.36, 2.39, 2.39], "Si": [2.65, 2.65]}, "next_atom_beyond_those_A": 3.16, "Voronoi_volume_A3": 12.3}, "nearest_atom_to_that_site_now_A": 2.23, "B_to_that_A": 2.69, "over_the_lowest_form_eV": {"r²SCAN": 0.14}}, {"form": "F", "B": {"neighbours_A": {"Ni": [1.97, 2.22, 2.24, 2.25, 2.41, 2.41], "Si": [2.05, 2.21]}, "next_atom_beyond_those_A": 3.18, "Voronoi_volume_A3": 10.7, "from_the_nearest_Si_site_A": 1.83, "Bader_charge_e": -0.59}, "emptiest_Si_site_before_it_was_emptied": {"neighbours_A": {"Ni": [2.26, 2.31, 2.31, 2.36, 2.39, 2.39], "Si": [2.65, 2.65]}, "next_atom_beyond_those_A": 3.16, "Voronoi_volume_A3": 12.3}, "nearest_atom_to_that_site_now_A": 1.84, "B_to_that_A": 1.84, "over_the_lowest_form_eV": {"r²SCAN": 0.35}}, {"form": "G", "B": {"neighbours_A": {"Ni": [2.02, 2.16, 2.16, 2.28, 2.29, 2.47], "Si": [2.05]}, "next_atom_beyond_those_A": 2.99, "Voronoi_volume_A3": 10.6, "from_the_nearest_Si_site_A": 0.24, "Bader_charge_e": -0.45}, "emptiest_Si_site_before_it_was_emptied": {"neighbours_A": {"Ni": [2.26, 2.31, 2.31, 2.36, 2.39, 2.39], "Si": [2.65, 2.65]}, "next_atom_beyond_those_A": 3.16, "Voronoi_volume_A3": 12.3}, "nearest_atom_to_that_site_now_A": 1.8, "B_to_that_A": 2.81, "host_atoms_well_off_their_sites": 1, "over_the_lowest_form_eV": {"r²SCAN": 0.58}}], "main_hops": [{"hop": 1, "between_forms": ["D", "F"], "atoms_that_move_A": [["B", 1.72]], "B_at_the_top": {"neighbours_A": {"Ni": [1.96, 2.08, 2.14, 2.21], "Si": [2.05, 2.33]}, "next_atom_beyond_those_A": 2.67, "Voronoi_volume_A3": 11.1, "Bader_charge_e": -0.55}, "top_over_its_two_ends_eV": {"r²SCAN": [0.3, 0.04]}, "top_over_the_lowest_form_eV": {"r²SCAN": 0.39}}, {"hop": 2, "between_forms": ["D", "E"], "atoms_that_move_A": [["Si", 2.32]], "Si_at_the_top": {"neighbours_A": {"Ni": [2.15, 2.16, 2.31, 2.37], "B": [2.51]}, "next_atom_beyond_those_A": 2.69, "Voronoi_volume_A3": 14.2, "Bader_charge_e": 0.7}, "top_over_its_two_ends_eV": {"r²SCAN": [0.72, 0.67]}, "top_over_the_lowest_form_eV": {"r²SCAN": 0.81}}, {"hop": 3, "between_forms": ["G", "E"], "atoms_that_move_A": [["Si", 1.71]], "Si_at_the_top": {"neighbours_A": {"B": [2.11], "Ni": [2.16, 2.19, 2.2, 2.28]}, "next_atom_beyond_those_A": 2.7, "Voronoi_volume_A3": 12.6, "Bader_charge_e": 0.77}, "top_over_its_two_ends_eV": {"r²SCAN": [0.29, 0.73]}, "top_over_the_lowest_form_eV": {"r²SCAN": 0.87}}], "lowest_route_in_any_direction": {"hops_in_a_repeat": 6, "repeat_A": 3.34, "highest_hop": 3, "migration_barrier_eV": {"r²SCAN": 0.87, "PBEsol": 0.92, "RPBE": 0.78}}}], "at_the_boundary": [{"defect": "B in place of Si, with one Si vacancy", "searched": {"PET-MAD": {"starts": 146, "forms": 175, "paths": 978}, "r²SCAN": {"forms": 11, "paths": 5, "further_tops_looked_at": 4}}, "forms": [{"form": "A", "B": {"height_A": 1.02, "neighbours_A": {"Ni": [2.06, 2.11, 2.14, 2.16, 2.26], "Si": [2.38, 2.39, 2.6]}, "next_atom_beyond_those_A": 3.13, "Voronoi_volume_A3": 10.2, "from_the_nearest_Si_site_A": 0.08, "Bader_charge_e": -0.18}, "emptiest_Si_site_before_it_was_emptied": {"height_A": 0.97, "neighbours_A": {"Ni": [2.28, 2.29, 2.29, 2.31, 2.33], "Si": [2.5, 2.54, 2.6]}, "next_atom_beyond_those_A": 3.17, "Voronoi_volume_A3": 12.1}, "nearest_atom_to_that_site_now_A": 2.22, "B_to_that_A": 4.58, "over_the_lowest_form_eV": {"r²SCAN": 0.0}}, {"form": "B", "B": {"height_A": 0.13, "neighbours_A": {"Ni": [2.01, 2.1, 2.1], "Si": [2.08, 2.11, 2.25]}, "next_atom_beyond_those_A": 3.23, "Voronoi_volume_A3": 11.0, "from_the_nearest_Si_site_A": 1.58, "Bader_charge_e": -1.02}, "emptiest_Si_site_before_it_was_emptied": {"height_A": 0.97, "neighbours_A": {"Ni": [2.28, 2.29, 2.29, 2.31, 2.33], "Si": [2.5, 2.54, 2.6]}, "next_atom_beyond_those_A": 3.17, "Voronoi_volume_A3": 12.1}, "nearest_atom_to_that_site_now_A": 1.11, "B_to_that_A": 2.46, "host_atoms_well_off_their_sites": 1, "over_the_lowest_form_eV": {"r²SCAN": 0.41}}, {"form": "C", "B": {"height_A": 0.29, "neighbours_A": {"Ni": [1.98, 2.21], "Si": [2.07, 2.08, 2.16]}, "next_atom_beyond_those_A": 2.55, "Voronoi_volume_A3": 10.5, "from_the_nearest_Si_site_A": 1.98, "Bader_charge_e": -1.11}, "antisites": ["B on Ni, 2.3 Å from the empty site"], "atoms_between_sites": ["Ni"], "element_of_the_empty_site": "Si", "emptiest_Si_site_before_it_was_emptied": {"height_A": 0.97, "neighbours_A": {"Ni": [2.28, 2.29, 2.29, 2.31, 2.33], "Si": [2.5, 2.54, 2.6]}, "next_atom_beyond_those_A": 3.17, "Voronoi_volume_A3": 12.1}, "nearest_atom_to_that_site_now_A": 1.08, "B_to_that_A": 2.33, "host_atoms_well_off_their_sites": 1, "over_the_lowest_form_eV": {"r²SCAN": 0.56}}, {"form": "D", "B": {"height_A": 0.52, "neighbours_A": {"Si": [1.97, 2.05], "Ni": [1.98, 2.01]}, "next_atom_beyond_those_A": 2.47, "Voronoi_volume_A3": 11.0, "from_the_nearest_Si_site_A": 1.88, "Bader_charge_e": -1.07}, "emptiest_Si_site_before_it_was_emptied": {"height_A": 0.97, "neighbours_A": {"Ni": [2.28, 2.29, 2.29, 2.31, 2.33], "Si": [2.5, 2.54, 2.6]}, "next_atom_beyond_those_A": 3.17, "Voronoi_volume_A3": 12.1}, "nearest_atom_to_that_site_now_A": 1.09, "B_to_that_A": 2.19, "host_atoms_well_off_their_sites": 1, "over_the_lowest_form_eV": {"r²SCAN": 0.87}}, {"form": "E", "B": {"height_A": 0.84, "neighbours_A": {"Ni": [1.95, 1.99, 2.04, 2.08], "Si": [2.19, 2.49]}, "next_atom_beyond_those_A": 2.9, "Voronoi_volume_A3": 10.4, "from_the_nearest_Si_site_A": 0.84, "Bader_charge_e": -0.25}, "emptiest_Si_site_before_it_was_emptied": {"height_A": 0.97, "neighbours_A": {"Ni": [2.28, 2.29, 2.29, 2.31, 2.33], "Si": [2.5, 2.54, 2.6]}, "next_atom_beyond_those_A": 3.17, "Voronoi_volume_A3": 12.1}, "nearest_atom_to_that_site_now_A": 1.07, "B_to_that_A": 4.36, "host_atoms_well_off_their_sites": 1, "over_the_lowest_form_eV": {"r²SCAN": 1.07}}], "main_hops": [{"hop": 1, "between_forms": ["C", "D"], "atoms_that_move_A": [["Si", 2.49]], "Si_at_the_top": {"height_A": 0.6, "neighbours_A": {"B": [2.05], "Ni": [2.19]}, "next_atom_beyond_those_A": 2.51, "Voronoi_volume_A3": 13.9, "Bader_charge_e": 0.71}, "top_over_its_two_ends_eV": {"r²SCAN": [0.78, 0.47]}, "top_over_the_lowest_form_eV": {"r²SCAN": 1.34}}, {"hop": 2, "between_forms": ["B", "E"], "atoms_that_move_A": [["B", 2.19]], "B_at_the_top": {"height_A": 0.4, "neighbours_A": {"Ni": [2.01, 2.1, 2.22, 2.4, 2.51], "Si": [2.36, 2.43, 2.47]}, "next_atom_beyond_those_A": 3.01, "Voronoi_volume_A3": 10.7, "Bader_charge_e": -0.29}, "top_over_its_two_ends_eV": {"r²SCAN": [0.94, 0.27]}, "top_over_the_lowest_form_eV": {"r²SCAN": 1.35}}], "lowest_route_along_[001]": {"hops_in_a_repeat": 16, "repeat_A": {"[001]": 5.57, "[1-10]": 6.11}, "highest_hop": 2, "migration_barrier_eV": {"r²SCAN": 1.35, "PBEsol": 1.32, "RPBE": 1.16}}, "lowest_route_along_[1-10]": {"hops_in_a_repeat": 16, "repeat_A": {"[001]": 5.57, "[1-10]": 6.11}, "highest_hop": 2, "migration_barrier_eV": {"r²SCAN": 1.35, "PBEsol": 1.32, "RPBE": 1.16}}}], "result": {"in the perfect crystal": {"migration_barrier_eV": {"r²SCAN": 0.87, "PBEsol": 0.92, "RPBE": 0.78}}, "along [001]": {"migration_barrier_eV": {"r²SCAN": 1.35, "PBEsol": 1.32, "RPBE": 1.16}}, "along [1-10]": {"migration_barrier_eV": {"r²SCAN": 1.35, "PBEsol": 1.32, "RPBE": 1.16}}, "segregation_energy_eV_negative_if_bound": {"r²SCAN": -1.0, "PBEsol": -1.07, "RPBE": -0.87}, "easiest_top_over_the_lowest_state_in_the_perfect_crystal_eV": {"r²SCAN": 0.34, "PBEsol": 0.25, "RPBE": 0.29}, "easiest_direction_less_the_perfect_crystal_eV": {"r²SCAN": 0.48, "PBEsol": 0.39, "RPBE": 0.38}, "agreement": "The methods agree on the sign. In r²SCAN, PBEsol and RPBE the migration barrier is higher along the boundary. They span 0.10 eV, or 21% of the largest.", "with_the_segregation_energy_counted": {"about": "That difference plus the segregation energy is the change in the activation energy of the flux that this defect carries, while it's dilute and in equilibrium with the perfect crystal. A strongly bound one soon fills its sites, and then gains less. Another defect may carry more.", "easiest_direction_less_the_perfect_crystal_eV": {"r²SCAN": -0.53, "PBEsol": -0.67, "RPBE": -0.49}, "agreement": "The methods agree on the sign. In r²SCAN, PBEsol and RPBE that flux has a lower activation energy along the boundary. They span 0.18 eV, or 27% of the largest."}, "log10_rates": {"about": "The common logarithm of (kT/h) exp(−E/kT), per second, with that migration barrier as E. The prefactor is assumed, and entropies and correlation are left out, so it may be off by a few powers of ten. It's for a defect that is already there.", "at_100_C": {"easiest direction": {"r²SCAN": -5.3, "PBEsol": -4.9, "RPBE": -2.8, "spread": 2.5}, "perfect crystal": {"r²SCAN": 1.1, "PBEsol": 0.5, "RPBE": 2.4, "spread": 1.9}}, "at_400_C": {"easiest direction": {"r²SCAN": 3.0, "PBEsol": 3.3, "RPBE": 4.5, "spread": 1.5}, "perfect crystal": {"r²SCAN": 6.6, "PBEsol": 6.3, "RPBE": 7.3, "spread": 1.0}}}}, "structures": {"of": "B in place of Si, with one Si vacancy, at the boundary, relaxed in r²SCAN", "cell_A": [[5.5689, 6.1081, 0.0], [-5.5689, 6.1081, 0.0], [0.0, 0.0, 25.0817]], "boundary_at_z_A": 12.54, "symbols": "Ni Ni Ni Ni Ni Ni Ni Ni Ni Ni Ni Ni Si Si Si Si Si Si Si Si Si Si Si Si Ni Ni Ni Ni Ni Ni Ni Ni Ni Ni Ni Ni Ni Ni Ni Ni Ni Ni Ni Ni Ni Ni Ni Ni Ni Ni Ni Ni Ni Ni Ni Ni Ni Ni Ni Ni Ni Ni Ni Ni Ni Ni Ni Ni Ni Ni Ni Ni Ni Ni Ni Ni Ni Ni Ni Ni Ni Ni Ni Ni Si Si Si Si Si Si Si Si Si Si Si Si Si Si Si Si Si Si Si Si Si Si Si Si Si Si Si Si Si Si Si Si Si Si Si Si Si Si Si Si Si Si Si Si Si Si Si Si Si Si Si Si Si Si Si Si Si Si B", "lowest_form_A": [[5.26, 5.53, 0.01], [3.11, 4.83, 1.3], [0.39, 1.62, 1.34], [3.17, 4.68, 23.75], [0.33, 1.78, 23.78], [2.47, 2.48, 25.08], [5.26, 11.64, 0.01], [3.11, 10.94, 1.3], [0.39, 7.73, 1.34], [3.17, 10.78, 23.75], [0.33, 7.89, 23.78], [2.47, 8.59, 25.08], [4.61, 3.31, 0.41], [3.81, 0.9, 0.97], [0.95, 5.47, 1.93], [3.74, 2.42, 23.15], [1.02, 3.96, 24.11], [1.82, 0.26, 24.67], [4.61, 9.42, 0.41], [3.81, 7.01, 0.97], [0.95, 11.58, 1.93], [3.74, 8.52, 23.15], [1.02, 10.06, 24.11], [1.82, 6.37, 24.67], [5.23, 3.75, 2.75], [2.46, 0.78, 2.88], [0.35, 5.9, 4.18], [3.13, 2.92, 4.23], [5.24, 1.92, 5.58], [2.46, 5.05, 5.62], [0.34, 4.03, 6.99], [3.13, 1.04, 7.06], [5.23, 0.07, 8.39], [2.46, 3.19, 8.43], [0.35, 2.2, 9.76], [3.14, 5.33, 9.87], [2.49, 1.35, 11.26], [5.22, 4.22, 11.27], [3.25, 3.41, 12.52], [0.32, 0.56, 12.57], [2.48, 1.23, 13.85], [5.17, 4.46, 13.86], [0.34, 2.35, 15.25], [3.11, 5.26, 15.28], [5.23, 0.19, 16.67], [2.43, 3.18, 16.69], [0.34, 4.15, 18.01], [3.12, 1.02, 18.1], [5.24, 2.02, 19.47], [2.45, 5.01, 19.5], [0.35, 6.0, 20.86], [3.13, 2.87, 20.89], [5.24, 3.85, 22.21], [2.44, 0.71, 22.34], [5.23, 9.86, 2.75], [2.46, 6.89, 2.88], [0.35, 12.01, 4.18], [3.13, 9.03, 4.22], [5.24, 8.04, 5.57], [2.45, 11.16, 5.61], [0.34, 10.14, 6.99], [3.12, 7.16, 7.04], [5.23, 6.17, 8.4], [2.44, 9.29, 8.42], [0.28, 8.25, 9.9], [3.13, 11.45, 9.82], [2.41, 7.46, 11.25], [5.29, 10.34, 11.28], [3.06, 9.68, 12.53], [0.24, 6.74, 12.37], [2.42, 7.38, 13.83], [5.14, 10.54, 13.83], [0.34, 8.44, 15.25], [3.12, 11.43, 15.36], [5.24, 6.3, 16.67], [2.44, 9.26, 16.71], [0.34, 10.25, 18.05], [3.12, 7.13, 18.1], [5.23, 8.13, 19.48], [2.45, 11.11, 19.52], [0.34, 12.1, 20.87], [3.13, 8.98, 20.9], [5.24, 9.95, 22.2], [2.44, 6.82, 22.33], [1.9, 3.08, 2.26], [4.68, 1.52, 3.29], [3.71, 5.15, 3.66], [0.94, 3.64, 4.68], [1.87, 1.2, 5.13], [4.66, 5.77, 6.11], [3.71, 3.32, 6.51], [0.93, 1.78, 7.51], [1.86, 5.45, 7.93], [4.67, 3.92, 8.97], [3.71, 1.48, 9.37], [0.93, 5.97, 10.31], [1.89, 3.62, 10.7], [3.6, 5.73, 12.36], [1.03, 2.84, 12.97], [4.71, 0.58, 14.39], [3.69, 2.98, 14.77], [0.92, 4.61, 15.66], [1.86, 0.94, 16.15], [4.63, 2.44, 17.17], [3.7, 4.89, 17.55], [0.93, 0.3, 18.59], [1.86, 2.75, 18.96], [4.64, 4.28, 19.96], [3.72, 0.6, 20.41], [0.93, 2.11, 21.43], [1.88, 4.59, 21.79], [4.68, 0.03, 22.83], [1.9, 9.18, 2.25], [4.67, 7.63, 3.29], [3.72, 11.26, 3.66], [0.94, 9.74, 4.68], [1.87, 7.31, 5.13], [4.66, 11.87, 6.11], [3.71, 9.43, 6.5], [0.91, 7.9, 7.54], [1.84, 11.55, 7.92], [4.66, 10.04, 8.96], [3.69, 7.56, 9.32], [0.89, 12.13, 10.37], [1.84, 9.75, 10.62], [4.52, 8.18, 11.64], [3.79, 11.89, 12.13], [0.82, 8.85, 12.84], [1.76, 11.27, 13.48], [4.59, 6.75, 14.45], [3.65, 9.12, 14.75], [0.9, 10.67, 15.79], [1.88, 7.0, 16.1], [4.63, 8.55, 17.17], [3.71, 10.98, 17.59], [0.93, 6.41, 18.57], [1.86, 8.85, 18.98], [4.66, 10.39, 19.95], [3.72, 6.71, 20.4], [0.93, 8.22, 21.43], [1.88, 10.7, 21.8], [4.67, 6.14, 22.83], [4.5, 2.1, 11.52]], "top_of_the_easiest_route_A": [[5.26, 5.53, 0.01], [3.11, 4.83, 1.3], [0.39, 1.62, 1.34], [3.17, 4.68, 23.75], [0.33, 1.78, 23.78], [2.47, 2.48, 25.08], [5.26, 11.64, 0.01], [3.11, 10.94, 1.3], [0.39, 7.73, 1.34], [3.17, 10.78, 23.75], [0.33, 7.89, 23.78], [2.47, 8.59, 25.08], [4.61, 3.31, 0.41], [3.81, 0.9, 0.97], [0.95, 5.47, 1.93], [3.74, 2.42, 23.15], [1.02, 3.96, 24.11], [1.82, 0.26, 24.67], [4.61, 9.42, 0.41], [3.81, 7.01, 0.97], [0.95, 11.58, 1.93], [3.74, 8.52, 23.15], [1.02, 10.06, 24.11], [1.82, 6.37, 24.67], [5.22, 3.77, 2.75], [2.46, 0.8, 2.88], [0.35, 5.94, 4.2], [3.14, 2.95, 4.23], [5.24, 1.97, 5.6], [2.46, 5.09, 5.62], [0.36, 4.12, 6.98], [3.14, 1.12, 7.09], [5.23, 0.18, 8.41], [2.47, 3.29, 8.45], [0.36, 2.34, 9.76], [3.16, 5.41, 9.86], [2.31, 1.48, 11.27], [5.27, 4.35, 11.22], [4.32, 2.22, 12.62], [0.34, 0.6, 12.6], [2.44, 1.15, 13.84], [5.15, 4.4, 13.78], [0.35, 2.2, 15.15], [3.05, 5.13, 15.25], [5.22, 0.09, 16.64], [2.42, 3.07, 16.69], [0.33, 4.07, 18.02], [3.12, 0.94, 18.07], [5.23, 1.97, 19.43], [2.44, 4.95, 19.49], [0.34, 5.96, 20.84], [3.13, 2.83, 20.89], [5.25, 3.83, 22.2], [2.44, 0.69, 22.33], [5.23, 9.87, 2.75], [2.46, 6.91, 2.88], [0.35, 12.04, 4.19], [3.13, 9.06, 4.22], [5.25, 8.08, 5.57], [2.45, 11.2, 5.6], [0.34, 10.2, 6.98], [3.14, 7.23, 7.04], [5.23, 6.26, 8.37], [2.48, 9.38, 8.4], [0.34, 8.35, 9.83], [3.12, 11.58, 9.79], [2.46, 7.57, 11.23], [5.23, 10.56, 11.12], [3.12, 9.77, 12.49], [0.43, 6.47, 12.53], [2.44, 7.22, 13.79], [5.21, 10.36, 13.74], [0.32, 8.31, 15.12], [3.11, 11.3, 15.32], [5.22, 6.19, 16.66], [2.45, 9.18, 16.66], [0.32, 10.17, 18.02], [3.11, 7.06, 18.06], [5.23, 8.07, 19.45], [2.44, 11.06, 19.51], [0.34, 12.07, 20.86], [3.12, 8.94, 20.89], [5.25, 9.94, 22.2], [2.44, 6.8, 22.33], [1.9, 3.08, 2.26], [4.67, 1.54, 3.3], [3.72, 5.18, 3.66], [0.95, 3.68, 4.68], [1.88, 1.24, 5.14], [4.65, 5.82, 6.1], [3.71, 3.38, 6.53], [0.95, 1.87, 7.51], [1.87, 5.52, 7.92], [4.68, 3.99, 8.97], [3.72, 1.62, 9.46], [0.98, 6.11, 10.29], [1.94, 3.7, 10.91], [1.77, 4.74, 13.27], [3.73, 5.8, 12.14], [4.66, 0.44, 14.38], [3.63, 2.95, 14.7], [0.86, 4.45, 15.71], [1.85, 0.82, 16.12], [4.63, 2.35, 17.08], [3.68, 4.79, 17.55], [0.92, 0.23, 18.57], [1.86, 2.68, 18.96], [4.65, 4.23, 19.95], [3.71, 0.57, 20.39], [0.92, 2.08, 21.42], [1.89, 4.57, 21.78], [4.68, 0.02, 22.82], [1.89, 9.19, 2.25], [4.67, 7.65, 3.29], [3.72, 11.28, 3.66], [0.94, 9.78, 4.68], [1.86, 7.35, 5.13], [4.65, 11.94, 6.13], [3.74, 9.49, 6.49], [0.93, 7.98, 7.55], [1.84, 11.63, 7.89], [4.65, 10.14, 8.9], [3.74, 7.67, 9.33], [0.88, 12.22, 10.32], [1.86, 9.85, 10.59], [4.7, 8.38, 11.72], [3.77, 12.08, 12.05], [0.95, 8.79, 12.7], [1.72, 11.21, 13.46], [4.58, 6.61, 14.45], [3.65, 8.99, 14.69], [0.87, 10.54, 15.74], [1.85, 6.92, 16.08], [4.65, 8.45, 17.11], [3.7, 10.89, 17.57], [0.92, 6.35, 18.55], [1.87, 8.79, 18.95], [4.65, 10.34, 19.95], [3.71, 6.67, 20.39], [0.92, 8.19, 21.41], [1.89, 10.67, 21.79], [4.68, 6.13, 22.83], [1.23, 2.48, 12.94]]}, "notes_on_the_results": {"doubts": ["For B in place of Si, with one Si vacancy, at the boundary: its route along [001] passes a form with an atom on another element's site, and such routes weren't sought systematically.", "For B in place of Si, with one Si vacancy, at the boundary: its route along [1-10] passes a form with an atom on another element's site, and such routes weren't sought systematically."]}, "run_times": ["search for forms and paths on the learned potential PET-MAD (143 atoms): 5,727 s on 16 vCPUs (AMD EPYC).", "r²SCAN relaxations of forms, paths and saddles in the DFT code, 8 runs (143 atoms): 9 to 69 s each on one H100.", "force constants on the learned potential PET-MAD, from which DFT's optimiser starts, 5 runs (143 atoms): 57 to 161 s each on 8 vCPUs (AMD EPYC, Intel Xeon).", "search for forms and paths on the learned potential PET-MAD, 11 runs (95 to 143 atoms): 2 to 810 s each on 8 vCPUs (AMD EPYC, Intel Xeon).", "r²SCAN single point, with a search for lower electronic states, in the DFT code, 7 runs (143 atoms): 38 to 41 s each on one H100.", "PBEsol stresses of the perfect crystal, for its lattice, in the DFT code (8 atoms): 54 s on 16 vCPUs (AMD EPYC).", "PBEsol single point, with a search for lower electronic states, in the DFT code, 3 runs (143 atoms): 20 to 23 s each on one H100.", "RPBE stresses of the perfect crystal, for its lattice, in the DFT code (8 atoms): 49 s on 16 vCPUs (AMD EPYC).", "RPBE single point, with a search for lower electronic states, in the DFT code, 3 runs (143 atoms): 19 to 20 s each on one H100.", "r²SCAN single point, with a search for lower electronic states, in the DFT code (144 atoms): 32 s on one H200.", "PBEsol single point, with a search for lower electronic states, in the DFT code (144 atoms): 21 s on one H200.", "RPBE single point, with a search for lower electronic states, in the DFT code (144 atoms): 19 s on one H200.", "r²SCAN relaxations of forms, paths and saddles in the DFT code, 18 runs (95 atoms): 164 to 641 s each on 8 vCPUs (AMD EPYC 9755, Intel Xeon 6975P-C).", "r²SCAN single point, with a search for lower electronic states, in the DFT code, 11 runs (95 to 96 atoms): 327 to 772 s each on 8 vCPUs (AMD EPYC, AMD EPYC 9755, Intel Xeon).", "PBEsol single point, with a search for lower electronic states, in the DFT code, 5 runs (95 to 96 atoms): 134 to 283 s each on 8 vCPUs (AMD EPYC, AMD EPYC 9755).", "RPBE single point, with a search for lower electronic states, in the DFT code, 5 runs (95 to 96 atoms): 156 to 261 s each on 8 vCPUs (AMD EPYC, AMD EPYC 9755)."]}